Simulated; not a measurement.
{"material": "P-62m CaAgP(10-10) on P-3m1 SnS₂(0001)", "family": "junctions of semiconductors and insulators", "design": {"substrate": "SnS2", "film": "CaAgP", "fit": 1}, "method": "One abrupt interface between two stoichiometric slabs in vacuum, at 0 K, with the film strained to the substrate. Indices are on the axes of each space group's standard setting. Each crystal was relaxed beforehand in r²SCAN+rVV10 in VASP. The learned potential PET-MAD ranked its faces and endings, and with D3 chose the arrangement, and but for magnetic metals and some other magnets set the film's thinning and inner displacements and each slab's far face, which DFT holds as they are. r²SCAN+rVV10 in our DFT code (PAW, 480 eV, dipole correction) relaxed up to 6 Å on each side of the interface, and the same atoms of each slab alone, for up to three pairs of endings. The values are those of the pair with the highest work of separation less the cost of its two cuts, which is the potential's less what the bare slabs gain in DFT. Band edges are those of the unstrained bulk crystals in HSE06, plus any spin–orbit shift from r²SCAN in VASP, lined up by the atoms' potentials in each slab's middle, and followed to the interface along any field there.", "check_against_measurements": {"summary": "The valence offsets were compared with published measurements on 103 pairs, whatever face was measured, and the conduction offsets on 40, many of them derived from measured gaps. They were 0.91 and 0.93 eV off (root mean square). Half of the valence offsets were within 0.38 eV, but 19 missed by over 1 eV, and the worst by 3.9 eV. Sorted afterwards, those with a face that is said to be made neutral by a partly filled plane, or with a warning of a field, did no better than predicting no change, and those with a gap of over 6 eV were about 1.2 eV off. The work and the dipole are unchecked. About a fifth of the library was added after this comparison: most of its magnets, ordered alloys and semimetals, every crystal of over 24 atoms, and those with Pr, Nd or a noble gas.", "properties": {"valence offset": {"bar": "missed, with a mean error in a change of 0.92 eV, against a bar of 0.35 and 1.76 for predicting no change", "least_change_taken_as_resolved": "0.95 eV"}, "conduction offset": {"bar": "missed, with a mean error in a change of 0.70 eV, against a bar of 0.35 and 1.42 for predicting no change", "least_change_taken_as_resolved": "0.95 eV"}}}, "warnings": ["Nothing tests how far the two crystals would react in time, or whether this interface could be grown. Other faces, endings or oxygen contents can give very different values."], "caution": "Some of these results are doubtful; see the notes after them.", "substrate": {"formula": "SnS2", "space_group": "P-3m1", "lattice_lengths_A": [3.664, 3.664, 5.928], "face": "(0001)", "cells_in_the_ending": 1, "outer_planes_before_relaxing": "S, Sn at 1.5 Å, S at 2.9 Å", "on_the_relaxed_bare_face": "each element's outermost atom lies at a depth of 0.0 Å for S and 1.5 Å for Sn", "hse06_gap_eV": 2.28, "r2scan_rvv10_gap_without_spin_orbit_coupling_eV": 1.69, "spin_orbit_coupling_included": true, "bare_ionisation_energy_eV": 7.31, "bare_electron_affinity_eV": 5.03}, "film": {"formula": "CaAgP", "space_group": "P-62m", "lattice_lengths_A": [7.004, 7.004, 4.173], "face": "(10-10)", "cells_in_the_ending": 1, "outer_planes_before_relaxing": "CaAgP, Ag at 1.5 Å, P at 2.0 Å, Ca at 2.5 Å", "on_the_relaxed_bare_face": "each element's outermost atom lies at a depth of 0.0 Å for Ca, 0.1 Å for P and 0.2 Å for Ag", "note": "The lattice lengths are the unstrained crystal's, and the bare levels the strained film's.", "hse06_gap_eV": 0.14, "r2scan_rvv10_gap_without_spin_orbit_coupling_eV": 0.08, "spin_orbit_coupling_included": true, "bare_ionisation_energy_eV": 3.25, "bare_electron_affinity_eV": 3.11}, "fit": "3 cells of CaAgP(10-10) on 8 of SnS₂(0001), with [1-210] along [11-20], in 93.0 Å² and 204 atoms; the film is strained by +4.6% and +1.4% in the plane and −1.8% along its normal", "values": {"valence_offset_eV": 2.25, "conduction_offset_eV": 0.11, "work_of_separation_J_per_m2": 0.78, "shortest_distance_across_A": 2.68, "interface_dipole_eV": -1.81, "alignment": "between types I and II, as the two conduction edges are nearly level"}, "standard_errors": {"valence_offset_eV": 0.2, "conduction_offset_eV": 0.2, "interface_dipole_eV": 0.2}, "definitions": {"valence_offset_eV": "The film's valence edge less the substrate's.", "conduction_offset_eV": "The film's conduction edge less the substrate's.", "work_of_separation_J_per_m2": "The energy to part the interface into two relaxed slabs, with the film still strained.", "shortest_distance_across_A": "The shortest distance between an atom of the substrate and one of the film.", "interface_dipole_eV": "How far joining raises the film's levels against the substrate's, from where a common vacuum level puts them.", "standard_errors": "Rough allowances for tied endings, a field in a slab, charge in r²SCAN's bands or a semimetal's gap on the k-mesh. They aren't statistical, and leave out the method's own error."}, "search": ["the learned potential PET-MAD, with D3's dispersion, relaxed 40 placings of 3 pairs of endings, and has a work of separation of 0.97 J/m² for this one", "SnS₂ ends, before relaxing and in one cell of its face, in S, Sn at 1.5 Å, S at 2.9 Å", "CaAgP ends, before relaxing and in one cell of its face, in CaAgP, Ag at 1.5 Å, P at 2.0 Å, Ca at 2.5 Å"], "other_endings": ["in the same DFT with CaAgP ending in Ag, P at 0.5 Å, Ca at 1.0 Å, Ca at 2.0 Å, which ranks 0.06 J/m² behind: valence offset +2.47 eV, conduction offset +0.33 eV, dipole −1.19 eV and work of separation 0.72 J/m², with a bare ionisation energy of 3.65 eV for CaAgP and Ag–S nearest across (its joined cell's furthest atom, of Ca, moved 0.60 Å; less sure, for a field in a slab and charge in r²SCAN's own bands)", "in the same DFT with CaAgP ending in Ca, P at 0.5 Å, Ag at 1.0 Å, CaAgP at 2.5 Å, which ranks 0.13 J/m² behind: valence offset +2.40 eV, conduction offset +0.25 eV, dipole −2.29 eV and work of separation 0.66 J/m², with a bare ionisation energy of 2.63 eV for CaAgP and Ca–S nearest across (its joined cell's furthest atom, of Ca, moved 0.59 Å; less sure, for charge in r²SCAN's own bands)"], "bonding": "shortest distance across 2.68 Å (Ag–S, the film's atom first); contacts within 1.17 times their covalent radii and 0.7 Å of both atoms' shortest: Ag–S 3.2 per nm² at 2.68–2.85 Å, Ca–S 7.5 per nm² at 2.70–3.05 Å", "structure": {"cell_A": [[7.328, 0.0, 0.0], [0.0, 12.692, 0.0], [0.0, 0.0, 60.48]], "symbols": "S Sn S S Sn S S Sn S S Sn S S Sn S S Sn S S Sn S S Sn S S Sn S S Sn S S Sn S S Sn S S Sn S S Sn S S Sn S S Sn S S Sn S S Sn S S Sn S S Sn S S Sn S S Sn S S Sn S S Sn S S Sn S S Sn S S Sn S S Sn S S Sn S S Sn S S Sn S S Sn S Ag P Ca Ca P Ag Ca Ag P Ag P Ca Ca P Ag Ca Ag P Ag P Ca Ca P Ag Ca Ag P Ag P Ca Ca P Ag Ca Ag P Ag P Ca Ca P Ag Ca Ag P Ag P Ca Ca P Ag Ca Ag P Ag P Ca Ca P Ag Ca Ag P Ag P Ca Ca P Ag Ca Ag P Ag P Ca Ca P Ag Ca Ag P Ag P Ca Ca P Ag Ca Ag P Ag P Ca Ca P Ag Ca Ag P Ag P Ca Ca P Ag Ca Ag P", "substrate_atoms": 96, "positions_from_the_learned_potential_A": [[1.83, 1.06, 7.67], [0.0, 0.0, 9.13], [7.33, 2.12, 10.6], [1.83, 1.06, 13.6], [0.0, 0.0, 15.06], [7.33, 2.12, 16.52], [1.83, 1.06, 19.52], [0.0, 0.0, 20.99], [7.33, 2.12, 22.45], [1.8, 0.99, 25.32], [7.31, 12.68, 26.77], [7.33, 2.15, 28.19], [5.5, 1.06, 7.67], [3.67, 0.0, 9.13], [3.66, 2.12, 10.6], [5.5, 1.06, 13.6], [3.66, 0.0, 15.06], [3.66, 2.12, 16.52], [5.5, 1.06, 19.52], [3.66, 0.0, 20.99], [3.66, 2.12, 22.45], [5.47, 1.04, 25.33], [3.65, 0.06, 26.84], [3.6, 2.19, 28.23], [3.67, 4.23, 7.67], [1.83, 3.18, 9.13], [1.83, 5.29, 10.6], [3.66, 4.23, 13.6], [1.83, 3.17, 15.06], [1.83, 5.29, 16.52], [3.66, 4.23, 19.52], [1.83, 3.17, 20.99], [1.83, 5.29, 22.45], [3.66, 4.36, 25.34], [1.85, 3.17, 26.68], [1.77, 5.24, 28.41], [1.83, 7.41, 7.67], [0.0, 6.35, 9.13], [7.33, 8.46, 10.6], [1.83, 7.4, 13.6], [0.0, 6.35, 15.06], [7.33, 8.46, 16.52], [1.83, 7.4, 19.52], [0.0, 6.35, 20.99], [7.33, 8.46, 22.45], [1.82, 7.43, 25.48], [7.3, 6.29, 26.76], [7.29, 8.45, 28.52], [0.0, 4.23, 7.67], [5.5, 3.18, 9.13], [5.5, 5.29, 10.6], [7.33, 4.23, 13.6], [5.5, 3.17, 15.06], [5.5, 5.29, 16.52], [7.33, 4.23, 19.52], [5.5, 3.17, 20.99], [5.5, 5.29, 22.45], [0.01, 4.23, 25.28], [5.46, 3.18, 26.7], [5.55, 5.22, 28.33], [5.5, 7.41, 7.67], [3.67, 6.35, 9.13], [3.66, 8.46, 10.6], [5.5, 7.4, 13.6], [3.66, 6.35, 15.06], [3.66, 8.46, 16.52], [5.5, 7.4, 19.52], [3.66, 6.35, 20.99], [3.66, 8.46, 22.45], [5.45, 7.46, 25.49], [3.64, 6.37, 26.96], [3.61, 8.46, 28.47], [3.67, 10.58, 7.67], [1.83, 9.52, 9.13], [1.83, 11.64, 10.6], [3.66, 10.58, 13.6], [1.83, 9.52, 15.06], [1.83, 11.63, 16.52], [3.66, 10.58, 19.52], [1.83, 9.52, 20.99], [1.83, 11.63, 22.45], [3.65, 10.58, 25.5], [1.84, 9.52, 26.96], [1.8, 11.7, 28.46], [0.0, 10.58, 7.67], [5.5, 9.52, 9.13], [5.5, 11.64, 10.6], [7.33, 10.58, 13.6], [5.5, 9.52, 15.06], [5.5, 11.63, 16.52], [7.33, 10.58, 19.52], [5.5, 9.52, 20.99], [5.5, 11.63, 22.45], [0.01, 10.49, 25.47], [5.48, 9.55, 26.97], [5.58, 11.72, 28.39], [5.55, 4.12, 52.81], [0.68, 4.12, 52.61], [2.56, 2.0, 52.33], [6.56, 2.0, 51.08], [4.16, 4.11, 50.73], [1.47, 4.12, 50.14], [3.55, 2.0, 48.73], [6.01, 4.12, 48.69], [0.6, 2.0, 48.61], [1.44, 4.12, 47.21], [4.21, 4.11, 46.72], [6.35, 2.01, 46.25], [2.68, 2.0, 45.21], [0.54, 4.12, 44.73], [5.1, 4.12, 44.24], [7.21, 1.99, 42.75], [2.35, 4.11, 42.75], [4.23, 2.0, 42.75], [5.1, 4.12, 41.26], [0.54, 4.11, 40.77], [2.68, 2.01, 40.29], [6.35, 2.0, 39.25], [4.21, 4.12, 38.78], [1.44, 4.12, 38.28], [3.54, 1.99, 36.8], [6.01, 4.11, 36.79], [0.56, 2.0, 36.79], [1.42, 4.11, 35.3], [4.21, 4.1, 34.9], [6.31, 2.0, 34.31], [2.69, 2.0, 33.38], [0.6, 4.13, 32.7], [5.17, 4.09, 32.39], [7.17, 1.97, 30.91], [2.69, 4.19, 31.01], [4.38, 1.98, 31.19], [5.55, 8.35, 52.81], [0.68, 8.35, 52.61], [2.56, 6.23, 52.33], [6.56, 6.23, 51.08], [4.16, 8.34, 50.73], [1.47, 8.35, 50.14], [3.55, 6.23, 48.73], [6.01, 8.35, 48.69], [0.6, 6.23, 48.61], [1.44, 8.35, 47.21], [4.21, 8.34, 46.72], [6.35, 6.24, 46.25], [2.68, 6.24, 45.21], [0.54, 8.35, 44.73], [5.1, 8.35, 44.24], [7.21, 6.22, 42.75], [2.35, 8.35, 42.75], [4.23, 6.23, 42.75], [5.1, 8.35, 41.26], [0.54, 8.34, 40.77], [2.68, 6.24, 40.29], [6.35, 6.24, 39.25], [4.21, 8.35, 38.78], [1.44, 8.35, 38.28], [3.54, 6.22, 36.8], [6.01, 8.35, 36.79], [0.56, 6.23, 36.79], [1.38, 8.34, 35.29], [4.22, 8.34, 34.9], [6.31, 6.22, 34.24], [2.67, 6.24, 33.4], [0.6, 8.35, 32.68], [5.21, 8.36, 32.41], [7.17, 6.26, 30.62], [2.72, 8.34, 31.06], [4.41, 6.24, 31.25], [5.55, 12.58, 52.81], [0.68, 12.58, 52.61], [2.56, 10.47, 52.33], [6.56, 10.46, 51.08], [4.16, 12.58, 50.73], [1.47, 12.58, 50.14], [3.55, 10.46, 48.73], [6.01, 12.58, 48.69], [0.6, 10.46, 48.61], [1.44, 12.58, 47.21], [4.21, 12.57, 46.72], [6.35, 10.47, 46.25], [2.68, 10.47, 45.21], [0.54, 12.58, 44.73], [5.1, 12.58, 44.24], [7.21, 10.45, 42.75], [2.35, 12.58, 42.75], [4.23, 10.46, 42.75], [5.1, 12.58, 41.26], [0.54, 12.57, 40.77], [2.68, 10.47, 40.29], [6.35, 10.47, 39.25], [4.21, 12.58, 38.78], [1.44, 12.58, 38.28], [3.54, 10.45, 36.8], [6.01, 12.58, 36.79], [0.56, 10.46, 36.79], [1.41, 12.58, 35.3], [4.21, 12.57, 34.91], [6.32, 10.46, 34.26], [2.67, 10.45, 33.4], [0.6, 12.55, 32.73], [5.14, 12.58, 32.43], [7.16, 10.49, 30.64], [2.67, 12.51, 31.02], [4.39, 10.46, 31.24]], "relaxed_positions_A": [[1.83, 1.06, 7.67], [0.0, 0.0, 9.13], [7.33, 2.12, 10.6], [1.83, 1.06, 13.6], [0.0, 0.0, 15.06], [7.33, 2.12, 16.52], [1.83, 1.06, 19.52], [0.0, 0.0, 20.99], [7.33, 2.12, 22.45], [1.77, 1.0, 25.37], [7.27, 12.68, 26.83], [7.3, 2.17, 28.22], [5.5, 1.06, 7.67], [3.67, 0.0, 9.13], [3.66, 2.12, 10.6], [5.5, 1.06, 13.6], [3.66, 0.0, 15.06], [3.66, 2.12, 16.52], [5.5, 1.06, 19.52], [3.66, 0.0, 20.99], [3.66, 2.12, 22.45], [5.44, 1.07, 25.38], [3.62, 0.06, 26.93], [3.55, 2.26, 28.33], [3.67, 4.23, 7.67], [1.83, 3.18, 9.13], [1.83, 5.29, 10.6], [3.66, 4.23, 13.6], [1.83, 3.17, 15.06], [1.83, 5.29, 16.52], [3.66, 4.23, 19.52], [1.83, 3.17, 20.99], [1.83, 5.29, 22.45], [3.64, 4.4, 25.4], [1.82, 3.18, 26.71], [1.76, 5.21, 28.48], [1.83, 7.41, 7.67], [0.0, 6.35, 9.13], [7.33, 8.46, 10.6], [1.83, 7.4, 13.6], [0.0, 6.35, 15.06], [7.33, 8.46, 16.52], [1.83, 7.4, 19.52], [0.0, 6.35, 20.99], [7.33, 8.46, 22.45], [1.86, 7.47, 25.55], [7.28, 6.3, 26.8], [7.28, 8.48, 28.6], [0.0, 4.23, 7.67], [5.5, 3.18, 9.13], [5.5, 5.29, 10.6], [7.33, 4.23, 13.6], [5.5, 3.17, 15.06], [5.5, 5.29, 16.52], [7.33, 4.23, 19.52], [5.5, 3.17, 20.99], [5.5, 5.29, 22.45], [-0.02, 4.22, 25.3], [5.43, 3.2, 26.77], [5.49, 5.18, 28.41], [5.5, 7.41, 7.67], [3.67, 6.35, 9.13], [3.66, 8.46, 10.6], [5.5, 7.4, 13.6], [3.66, 6.35, 15.06], [3.66, 8.46, 16.52], [5.5, 7.4, 19.52], [3.66, 6.35, 20.99], [3.66, 8.46, 22.45], [5.39, 7.5, 25.57], [3.62, 6.37, 27.07], [3.59, 8.46, 28.58], [3.67, 10.58, 7.67], [1.83, 9.52, 9.13], [1.83, 11.64, 10.6], [3.66, 10.58, 13.6], [1.83, 9.52, 15.06], [1.83, 11.63, 16.52], [3.66, 10.58, 19.52], [1.83, 9.52, 20.99], [1.83, 11.63, 22.45], [3.65, 10.56, 25.59], [1.82, 9.53, 27.05], [1.74, 11.69, 28.55], [0.0, 10.58, 7.67], [5.5, 9.52, 9.13], [5.5, 11.64, 10.6], [7.33, 10.58, 13.6], [5.5, 9.52, 15.06], [5.5, 11.63, 16.52], [7.33, 10.58, 19.52], [5.5, 9.52, 20.99], [5.5, 11.63, 22.45], [-0.01, 10.48, 25.55], [5.46, 9.56, 27.08], [5.58, 11.72, 28.49], [5.57, 4.12, 52.82], [0.71, 4.12, 52.61], [2.59, 2.0, 52.34], [6.58, 2.0, 51.09], [4.19, 4.11, 50.74], [1.5, 4.12, 50.15], [3.58, 2.0, 48.74], [6.03, 4.12, 48.7], [0.63, 2.0, 48.62], [1.47, 4.12, 47.22], [4.24, 4.11, 46.73], [6.37, 2.01, 46.25], [2.71, 2.0, 45.22], [0.57, 4.12, 44.74], [5.13, 4.12, 44.25], [7.24, 1.99, 42.76], [2.38, 4.11, 42.76], [4.25, 2.0, 42.76], [5.13, 4.12, 41.27], [0.57, 4.11, 40.77], [2.71, 2.01, 40.3], [6.38, 2.0, 39.26], [4.24, 4.12, 38.79], [1.47, 4.12, 38.29], [3.57, 1.99, 36.8], [6.04, 4.11, 36.8], [0.59, 2.0, 36.8], [1.42, 4.11, 35.3], [4.24, 4.11, 34.87], [6.35, 2.0, 34.31], [2.71, 2.0, 33.36], [0.61, 4.12, 32.7], [5.18, 4.09, 32.36], [7.24, 1.96, 30.92], [2.7, 4.2, 30.98], [4.45, 1.95, 31.19], [5.57, 8.35, 52.82], [0.71, 8.35, 52.61], [2.59, 6.23, 52.34], [6.58, 6.23, 51.09], [4.19, 8.34, 50.74], [1.5, 8.35, 50.15], [3.58, 6.23, 48.74], [6.03, 8.35, 48.7], [0.63, 6.23, 48.62], [1.47, 8.35, 47.22], [4.24, 8.34, 46.73], [6.37, 6.24, 46.25], [2.71, 6.23, 45.22], [0.57, 8.35, 44.74], [5.13, 8.35, 44.25], [7.24, 6.22, 42.76], [2.38, 8.35, 42.76], [4.25, 6.23, 42.76], [5.13, 8.35, 41.27], [0.57, 8.34, 40.77], [2.71, 6.24, 40.3], [6.38, 6.23, 39.26], [4.24, 8.35, 38.79], [1.47, 8.35, 38.29], [3.57, 6.22, 36.8], [6.04, 8.35, 36.8], [0.59, 6.23, 36.8], [1.4, 8.34, 35.3], [4.25, 8.34, 34.88], [6.35, 6.22, 34.25], [2.68, 6.23, 33.39], [0.61, 8.35, 32.7], [5.21, 8.35, 32.4], [7.21, 6.26, 30.62], [2.66, 8.33, 31.09], [4.44, 6.24, 31.24], [5.57, 12.58, 52.82], [0.71, 12.58, 52.61], [2.59, 10.47, 52.34], [6.58, 10.46, 51.09], [4.19, 12.58, 50.74], [1.5, 12.58, 50.15], [3.58, 10.46, 48.74], [6.03, 12.58, 48.7], [0.63, 10.46, 48.62], [1.47, 12.58, 47.22], [4.24, 12.57, 46.73], [6.37, 10.47, 46.25], [2.71, 10.47, 45.22], [0.57, 12.58, 44.74], [5.13, 12.58, 44.25], [7.24, 10.45, 42.76], [2.38, 12.58, 42.76], [4.25, 10.46, 42.76], [5.13, 12.58, 41.27], [0.57, 12.57, 40.77], [2.71, 10.47, 40.3], [6.38, 10.47, 39.26], [4.24, 12.58, 38.79], [1.47, 12.58, 38.29], [3.57, 10.45, 36.8], [6.04, 12.58, 36.8], [0.59, 10.46, 36.8], [1.43, 12.58, 35.31], [4.24, 12.57, 34.89], [6.36, 10.45, 34.28], [2.69, 10.45, 33.39], [0.62, 12.56, 32.75], [5.18, 12.55, 32.42], [7.22, 10.51, 30.67], [2.71, 12.52, 30.99], [4.45, 10.45, 31.23]], "largest_force_eV_per_A": 0.043}, "notes_on_the_results": {"warnings": ["In the slab of CaAgP, the elements' potentials have shifted from the bulk's by amounts that differ by 0.26 eV, and their mean places its edges.", "In r²SCAN's narrower gaps the two crystals' bands overlap, so charge that passes between them may make the offsets too small."]}, "run_times": ["structure search with the learned potential PET-MAD and D3 (204 atoms): 658 s on 16 vCPUs (AMD EPYC).", "r²SCAN+rVV10 potentials and edges of a bulk crystal in our DFT code, 2 runs (3 to 9 atoms): 4 to 7 s each on 16 vCPUs (AMD EPYC).", "HSE06 band edges of a bulk crystal in our DFT code, 2 runs (3 to 9 atoms): 7 to 9 s each on 16 vCPUs (AMD EPYC, Intel Xeon).", "r²SCAN+rVV10 relaxation of a slab in our DFT code, 7 runs (96 to 204 atoms): 26 to 880 s each on 16 vCPUs (AMD EPYC, Intel Xeon).", "r²SCAN+rVV10 single point of a slab in our DFT code, 7 runs (96 to 204 atoms): 26 to 450 s each on 16 vCPUs (AMD EPYC)."]}